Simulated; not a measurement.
{"material": "amorphous Ge₁₃Si₁₀Se₇₇", "family": "chalcogenide glasses", "design": {"Ge": 13, "As": 0, "Sb": 0, "Si": 10, "Ga": 0, "chalcogens": {"Se": 100}}, "nominal_atomic_percent": {"Ge": 13, "Si": 10, "Se": 77.0}, "method": "One small cell of this glass, which a learned potential quenched from the melt. r²SCAN-D3 in the DFT code relaxed the atoms without spin, in a cell whose volume the potential had set, and HSE06 was run on the result. A gap lies between a cell's highest filled and lowest empty levels at Γ. The gap without tail states leaves about four orbitals per hundred atoms out of each band. The formation energy is from the elements' crystals, with no correction. The quench is many orders of magnitude faster than any real melt's, and the glass has no hydrogen or pores, so a deposited film may be denser or lighter. This composition may crystallise or unmix when it is really melted. In tests r²SCAN-D3 lowered the potential's resting cells by 20 to 75 meV/atom, so the potential's structures are approximate.", "check_against_measurements": "None of these values has been checked against measurements.", "atoms_in_the_cell": {"Ge": 11, "Se": 62, "Si": 8}, "shows_crystalline_order": false, "formation_energy_ev_per_atom": -0.168, "r2scan_gap_ev": 0.494, "r2scan_gap_without_tail_states_ev": 1.749, "hse06_gap_ev": 0.859, "hse06_gap_without_tail_states_ev": 2.346, "relaxation": {"converged": true, "steps": 20, "energy_change_ev": -1.467, "largest_force_left_ev_per_angstrom": 0.037}, "structure_from_the_learned_potential": {"cubic_cell_side_angstrom": 13.85, "positions_angstrom": {"Ge": [[5.811, 12.769, 3.551], [8.458, 9.381, 0.514], [6.069, 7.816, 2.557], [1.261, 5.841, 8.528], [13.552, 2.684, 1.38], [0.727, 13.521, 2.834], [0.802, 5.357, 2.018], [12.822, 9.451, 8.07], [1.773, 9.12, 9.797], [6.534, 12.263, 10.648], [1.789, 11.202, 0.284]], "Se": [[8.79, 12.724, 10.118], [7.877, 11.058, 6.296], [11.569, 2.432, 7.253], [9.223, 10.622, 12.484], [1.906, 13.509, 0.784], [2.771, 1.356, 11.229], [13.336, 8.821, 10.287], [7.76, 8.842, 7.17], [5.794, 6.002, 6.245], [12.97, 9.01, 1.475], [11.432, 1.953, 12.554], [11.131, 7.422, 12.686], [7.586, 3.624, 3.759], [11.192, 0.681, 8.782], [1.989, 11.323, 8.938], [9.579, 3.664, 7.29], [11.019, 9.569, 4.73], [10.893, 13.041, 5.347], [1.863, 3.275, 2.207], [13.243, 12.73, 11.284], [8.811, 3.433, 9.497], [9.152, 5.6, 10.317], [1.905, 4.464, 6.705], [12.735, 5.848, 8.434], [2.308, 0.395, 4.499], [6.134, 9.916, 10.669], [10.665, 11.903, 1.759], [5.151, 13.292, 9.048], [3.542, 12.263, 4.579], [12.56, 7.473, 6.743], [0.076, 11.423, 3.7], [8.59, 0.258, 8.273], [6.812, 0.263, 5.379], [13.736, 2.342, 12.877], [8.547, 10.982, 2.299], [0.573, 10.949, 7.096], [4.804, 5.804, 2.44], [12.574, 0.94, 2.62], [8.129, 7.387, 3.638], [8.308, 9.1, 10.938], [3.193, 11.122, 12.21], [5.485, 0.877, 2.099], [2.803, 9.776, 1.886], [9.75, 7.372, 0.77], [13.546, 0.431, 9.544], [6.113, 13.185, 12.791], [1.169, 6.951, 3.705], [6.158, 8.763, 0.395], [2.577, 7.736, 8.057], [1.328, 2.492, 7.887], [6.465, 1.519, 11.966], [13.455, 10.475, 13.534], [10.812, 10.663, 8.369], [11.346, 13.46, 12.507], [12.399, 4.723, 1.759], [5.177, 9.188, 4.303], [4.328, 3.054, 4.89], [10.879, 5.226, 11.891], [4.843, 3.17, 9.008], [1.568, 6.589, 0.154], [1.849, 4.918, 10.64], [2.954, 8.816, 11.833]], "Si": [[6.737, 7.89, 5.376], [5.688, 4.768, 4.3], [10.168, 11.056, 6.218], [6.093, 1.913, 4.012], [1.215, 8.166, 1.777], [2.672, 3.02, 9.68], [4.876, 1.31, 10.326], [11.648, 11.551, 3.797]]}}, "structure_relaxed_by_dft": {"cubic_cell_side_angstrom": 13.85, "positions_angstrom": {"Ge": [[5.205, 12.681, 3.033], [8.566, 9.034, 0.696], [6.178, 7.345, 2.616], [1.157, 5.702, 8.415], [13.401, 2.915, 1.601], [0.585, 13.692, 2.871], [0.825, 5.512, 2.167], [12.907, 9.438, 7.77], [1.893, 9.172, 9.546], [6.711, 12.51, 10.858], [1.716, 11.395, 0.13]], "Se": [[9.06, 12.847, 10.477], [7.879, 10.939, 6.425], [11.262, 2.84, 7.361], [9.396, 10.313, 12.686], [1.908, 13.618, 0.857], [2.694, 1.294, 11.289], [13.448, 8.935, 10.014], [7.947, 8.684, 7.193], [6.258, 5.751, 6.388], [12.973, 9.04, 1.259], [11.409, 1.747, 12.708], [11.306, 7.056, 12.888], [7.852, 3.332, 3.67], [10.587, 1.448, 9.105], [2.14, 11.27, 8.475], [9.15, 3.95, 7.098], [11.026, 9.581, 4.656], [10.885, 13.019, 5.36], [1.796, 3.364, 2.301], [12.688, 12.615, 10.795], [8.284, 3.979, 9.274], [8.82, 5.921, 10.397], [2.044, 4.25, 6.735], [12.653, 5.926, 8.293], [1.989, 0.768, 4.517], [6.248, 10.16, 10.852], [10.342, 11.915, 1.749], [5.412, 13.575, 9.198], [3.3, 12.725, 4.79], [12.47, 7.422, 6.526], [13.8, 11.49, 3.392], [9.056, 13.647, 8.265], [7.126, 13.487, 4.541], [13.434, 2.876, 13.066], [8.363, 10.773, 2.325], [0.799, 10.661, 6.64], [4.857, 5.384, 2.781], [12.384, 1.036, 2.571], [8.312, 6.984, 3.648], [8.42, 9.297, 10.828], [2.993, 11.442, 11.957], [5.107, 1.12, 2.041], [2.814, 9.946, 1.647], [9.998, 7.122, 1.031], [12.989, 0.583, 9.526], [6.214, 13.407, 13.006], [1.237, 7.297, 3.664], [6.298, 8.265, 0.444], [2.642, 7.501, 8.035], [1.614, 2.224, 7.853], [6.388, 1.77, 12.223], [13.548, 10.333, 13.253], [10.935, 10.608, 8.308], [12.002, 13.401, 13.023], [12.376, 4.917, 2.34], [5.415, 8.896, 4.29], [4.903, 2.661, 5.389], [10.699, 5.172, 11.737], [4.778, 3.461, 9.409], [1.641, 6.566, 0.186], [1.386, 4.749, 10.581], [3.097, 9.122, 11.587]], "Si": [[6.991, 7.683, 5.399], [6.034, 4.411, 4.527], [10.179, 11.033, 6.226], [6.31, 1.599, 3.874], [1.272, 8.295, 1.611], [2.575, 2.992, 9.786], [4.875, 1.495, 10.551], [11.545, 11.592, 3.694]]}}, "run_times": ["a learned potential's quench at 0.5 K/ps in LAMMPS, 4 melts to a run, 4 runs (400 atoms): 5,566 to 5,975 s each on 4 vCPUs (AMD EPYC).", "a learned potential's quench of 6 small cells in LAMMPS (79 atoms): 259 s on 4 vCPUs (AMD EPYC).", "r²SCAN-D3 relaxation, 6 runs (79 to 81 atoms): 252 to 713 s each on 16 vCPUs (AMD EPYC, Intel Xeon).", "r²SCAN-D3 single point, 6 runs (79 to 81 atoms): 9 to 46 s each on 16 vCPUs (AMD EPYC, Intel Xeon).", "HSE06 single point, 6 runs (79 to 81 atoms): 40 to 54 s each on 16 vCPUs (AMD EPYC, Intel Xeon)."]}